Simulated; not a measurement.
{"subject": "Diffusion of La along the coincidence interface of Rh(111) with Al-terminated α-Al2O3(0001)", "series": ["Solutes and the host's own atoms diffusing along the coincidence interface of Rh(111) with Al-terminated α-Al2O3(0001), in which the moving element changes", "Diffusion of La along interfaces of Rh (fcc), in which the liner or cap changes"], "method": "Plane-wave PAW r²SCAN, at a cutoff of 540 eV, with no spin–orbit coupling, zero-point energy, tunnelling or entropy. The periodic cell has 164 sites and one defect, 9.3 Å from its images. Its size is fixed, as are the atoms at its second interface, 15.2 Å away through the Rh and 9.7 Å on the other side. The perfect crystal's cell has 108 sites, and meshes that are about as dense. A learned potential proposed the defect's forms and the hops between them, some of several atoms at once, from 4.5 Å into the Rh, where heights are negative, to 1.0 Å beyond the interface. The guest wasn't tried on the sites of the Al2O3 or inside that, where it may lie lower. An optimiser of ours then relaxed on r²SCAN's forces the forms that might be lowest, and the forms and saddles of the lowest routes, aiming at 0.03 eV/Å, on 6 k-points and with a Gaussian smearing of 0.25 eV. Those runs had no spin. It passed by those of the host's hops that the potential, corrected by the case's DFT results, put about 0.3 eV or more under their route's top. Hops in which atoms pass from site to site in a ring round the cell were left out. Each relaxed hop was traced from end to end, in steps that move no atom by more than about 1 Å, so a short one may have no points but its ends and its top. No frequencies were calculated. Each energy is a single point on 33 k-points, with a search for lower electronic states, extrapolated from a smearing of 0.15 eV. There the program solves a few k-points and interpolates to the rest, and the search's trials take a coarser mesh. The other methods are such single points on r²SCAN's deciding structures, on 33 k-points, scaled to their own volume of Rh: PBEsol (510 eV, lengths × 0.9943) and RPBE (510 eV, lengths × 1.0142). Lengths, charges and moments are r²SCAN's. A route is a chain of hops that carries La on without end, at least partly along the named direction, and its migration barrier is its highest point over that defect's lowest form. A guest and its vacancy or extra atom travel together, within about half the cell's width, so routes on which they part are left out. Each activation energy counts from the lowest state in its own cell, so where the interface binds the mover it can have a higher one than the crystal and still carry more. An activation energy adds the cost of forming that defect from the lowest state of La in the same cell, with the host's atoms taken from or given to the perfect crystal.", "known_errors": "In random cases without a gap, a second search, twice as hard and on another potential, changed the easiest direction's value by 0.03 eV on average (2% of the mean value), and by over 0.1 eV in 4 of 32, and the other direction's by 0.02 eV on average (1% of the mean value), and by over 0.1 eV in 3 of 32. In tests, mostly of metals' grain boundaries, a new search in a cell of about twice the area changed the easiest direction's value by 0.15 eV on average (8% of the mean value), and by over 0.1 eV in 7 of 12, and the other direction's by 0.13 eV on average (6% of the mean value), and by over 0.1 eV in 3 of 11. One ordered boundary or interface at 0 K isn't a real one, which is more disordered and has many routes.", "lab_check": "This sort missed its lab check, of activation energies along wires' interfaces. Differences between liners or caps were off by 0.39 eV, or 128% of their measured size. Real liners and caps are often amorphous, and ours are crystals.", "clean_interface": {"method": "r²SCAN", "surface_cells_of_wire_and_partner": [3, 1], "angle_between_their_shortest_lattice_vectors_deg": 30.0, "wire_strain_percent": 0, "partner_principal_strains_percent": [-2.2, -2.2], "wire_thickness_A": 15.2, "partner_thickness_A": 9.7, "wire_atoms_in_a_full_layer": 12, "wire_atoms_added_at_the_interface": 0, "wires_outer_layers": [{"atoms": 12, "spacing_from_the_partners_first_layer_A": 1.94}], "pairs_across_the_interface": {"Rh-Al": {"shortest_A": 2.54, "within_3.16_A": {"pairs_per_nm2": 16.0, "mean_A": 2.54}}, "Rh-O": {"shortest_A": 2.33, "within_2.5_A": {"pairs_per_nm2": 16.0, "mean_A": 2.33}}}, "work_of_separation_J_m2": 1.43, "work_of_parting_one_layer_within_the_wire_J_m2": 4.7, "found_by": "learned potentials' searches over translations and the number of the wire's atoms, with the lowest forms relaxed in r²SCAN. The orientation and termination were chosen, and the interface was kept sharp.", "works_between_the_materials": "They're of this form in a slab with the oxide's far face bare, since a second interface raises them."}, "in_the_perfect_crystal": [{"defect": "La on a site", "searched": {"PET-MAD": {"starts": 5, "forms": 1}, "r²SCAN": {"forms": 1}}, "forms": [{"form": "A", "La": {"neighbours_A": {"Rh": [2.78, 2.78, 2.78, 2.78, 2.78, 2.78, 2.78, 2.78, 2.78, 2.78, 2.78, 2.79]}, "next_atom_beyond_those_A": 3.79, "Voronoi_volume_A3": 15.2, "from_the_nearest_Rh_site_A": 0.0, "Bader_charge_e": 1.2}, "over_the_lowest_form_eV": {"r²SCAN": 0.0}}], "lowest_form_over_the_lowest_state_of_La_here_eV": {"r²SCAN": 0.0, "PBEsol": 0.0, "RPBE": 0.0}}, {"defect": "La in place of Rh, with one Rh vacancy", "searched": {"PET-MAD": {"starts": 20, "forms": 7, "paths": 16}, "r²SCAN": {"forms": 2, "paths": 1}}, "forms": [{"form": "A", "La": {"neighbours_A": {"Rh": [2.53, 2.53, 2.53, 2.53]}, "next_atom_beyond_those_A": 3.05, "Voronoi_volume_A3": 18.4, "from_the_nearest_Rh_site_A": 1.33, "Bader_charge_e": 1.28}, "emptiest_Rh_site_before_it_was_emptied": {"neighbours_A": {"Rh": [2.69, 2.69, 2.69, 2.69, 2.69, 2.69, 2.69, 2.69, 2.69, 2.69, 2.69, 2.69]}, "next_atom_beyond_those_A": 3.8, "Voronoi_volume_A3": 13.7}, "nearest_atom_to_that_site_now_A": 1.36, "La_to_that_A": 1.36, "over_the_lowest_form_eV": {"r²SCAN": 0.0}}, {"form": "B", "La": {"neighbours_A": {"Rh": [2.77, 2.77, 2.78, 2.78, 2.78, 2.79, 2.79, 2.79, 2.79, 2.8, 2.8, 2.81]}, "next_atom_beyond_those_A": 3.76, "Voronoi_volume_A3": 15.3, "from_the_nearest_Rh_site_A": 0.04, "Bader_charge_e": 1.2}, "emptiest_Rh_site_before_it_was_emptied": {"neighbours_A": {"Rh": [2.69, 2.69, 2.69, 2.69, 2.69, 2.69, 2.69, 2.69, 2.69, 2.69, 2.69, 2.69]}, "next_atom_beyond_those_A": 3.8, "Voronoi_volume_A3": 13.7}, "nearest_atom_to_that_site_now_A": 2.56, "La_to_that_A": 4.62, "over_the_lowest_form_eV": {"r²SCAN": 1.11}}], "lowest_form_over_the_lowest_state_of_La_here_eV": {"r²SCAN": 0.64, "PBEsol": 0.9, "RPBE": 0.68}, "main_hops": [{"hop": 1, "between_forms": ["A", "B"], "atoms_that_move_A": [["Rh", 2.54], ["La", 1.33]], "La_at_the_top": {"neighbours_A": {"Rh": [2.64, 2.64, 2.66, 2.71, 2.81, 2.83, 2.94, 2.95, 2.97, 2.98, 3.06, 3.11]}, "next_atom_beyond_those_A": 3.5, "Voronoi_volume_A3": 16.4, "Bader_charge_e": 1.25}, "top_over_its_two_ends_eV": {"r²SCAN": [2.06, 0.95]}, "top_over_the_lowest_form_eV": {"r²SCAN": 2.06}}], "lowest_route_in_any_direction": {"hops_in_a_repeat": 4, "repeat_A": 2.69, "highest_hop": 1, "migration_barrier_eV": {"r²SCAN": 2.06, "PBEsol": 2.16, "RPBE": 1.85}}}, {"defect": "La as an interstitial, or on a site beside an interstitial Rh atom", "not_calculated": "The learned potential put this defect's forms, and any routes that it found, over 1 eV above another's."}], "at_the_interface": [{"defect": "La on a site", "searched": {"PET-MAD": {"starts": 20, "forms": 4}, "r²SCAN": {"forms": 1}}, "forms": [{"form": "A", "La": {"height_A": -0.61, "neighbours_A": {"O": [2.22]}, "next_atom_beyond_those_A": 2.76, "Voronoi_volume_A3": 16.0, "from_the_nearest_Rh_site_A": 0.37, "Bader_charge_e": 1.5, "moment_muB": -0.0}, "host_atoms_well_off_their_sites": 1, "over_the_lowest_form_eV": {"r²SCAN": 0.0}}]}, {"defect": "La in place of Rh, with one Rh vacancy", "searched": {"PET-MAD": {"starts": 82, "forms": 48, "paths": 149}, "r²SCAN": {"forms": 7, "paths": 6, "further_tops_looked_at": 2}}, "forms": [{"form": "A", "La": {"height_A": -0.58, "neighbours_A": {"O": [2.32, 2.49], "Rh": [2.52, 2.55]}, "next_atom_beyond_those_A": 2.87, "Voronoi_volume_A3": 17.8, "from_the_nearest_Rh_site_A": 1.16, "Bader_charge_e": 1.63, "moment_muB": -0.0}, "emptiest_Rh_site_before_it_was_emptied": {"height_A": -0.97, "neighbours_A": {"O": [2.33], "Al": [2.54], "Rh": [2.61, 2.61, 2.62, 2.62, 2.66, 2.67, 2.71, 2.84, 2.84]}, "next_atom_beyond_those_A": 3.47, "Voronoi_volume_A3": 13.5}, "nearest_atom_to_that_site_now_A": 1.58, "La_to_that_A": 1.58, "host_atoms_well_off_their_sites": 1, "over_the_lowest_form_eV": {"r²SCAN": 0.0}}, {"form": "B", "La": {"height_A": -0.6, "neighbours_A": {"O": [2.34, 2.54], "Rh": [2.5, 2.56]}, "next_atom_beyond_those_A": 2.85, "Voronoi_volume_A3": 17.8, "from_the_nearest_Rh_site_A": 1.11, "Bader_charge_e": 1.61, "moment_muB": -0.0}, "emptiest_Rh_site_before_it_was_emptied": {"height_A": -0.97, "neighbours_A": {"O": [2.33], "Al": [2.54], "Rh": [2.61, 2.61, 2.62, 2.62, 2.66, 2.67, 2.71, 2.84, 2.84]}, "next_atom_beyond_those_A": 3.47, "Voronoi_volume_A3": 13.5}, "nearest_atom_to_that_site_now_A": 1.62, "La_to_that_A": 1.62, "host_atoms_well_off_their_sites": 1, "over_the_lowest_form_eV": {"r²SCAN": 0.16}}, {"form": "C", "La": {"height_A": -0.64, "neighbours_A": {"O": [2.27, 2.85], "Rh": [2.55, 2.64, 2.85]}, "next_atom_beyond_those_A": 3.03, "Voronoi_volume_A3": 17.7, "from_the_nearest_Rh_site_A": 0.7, "Bader_charge_e": 1.57, "moment_muB": 0.0}, "emptiest_Rh_site_before_it_was_emptied": {"height_A": -0.97, "neighbours_A": {"O": [2.33], "Al": [2.54], "Rh": [2.61, 2.61, 2.62, 2.62, 2.66, 2.67, 2.71, 2.84, 2.84]}, "next_atom_beyond_those_A": 3.47, "Voronoi_volume_A3": 13.5}, "nearest_atom_to_that_site_now_A": 2.05, "La_to_that_A": 2.05, "host_atoms_well_off_their_sites": 1, "over_the_lowest_form_eV": {"r²SCAN": 0.75}}, {"form": "D", "La": {"height_A": -0.63, "neighbours_A": {"O": [2.22]}, "next_atom_beyond_those_A": 2.77, "Voronoi_volume_A3": 16.0, "from_the_nearest_Rh_site_A": 0.36, "Bader_charge_e": 1.5, "moment_muB": -0.0}, "emptiest_Rh_site_before_it_was_emptied": {"height_A": -0.97, "neighbours_A": {"O": [2.33], "Al": [2.54], "Rh": [2.61, 2.61, 2.62, 2.62, 2.66, 2.67, 2.71, 2.84, 2.84]}, "next_atom_beyond_those_A": 3.47, "Voronoi_volume_A3": 13.5}, "nearest_atom_to_that_site_now_A": 2.35, "La_to_that_A": 4.59, "host_atoms_well_off_their_sites": 1, "over_the_lowest_form_eV": {"r²SCAN": 1.73}}], "main_hops": [{"hop": 1, "between_forms": ["B", "D"], "atoms_that_move_A": [["Rh", 2.4], ["La", 1.03]], "La_at_the_top": {"height_A": -0.61, "neighbours_A": {"O": [2.26, 2.82], "Rh": [2.62, 2.64, 2.84, 2.89, 3.04]}, "next_atom_beyond_those_A": 3.07, "Voronoi_volume_A3": 16.4, "Bader_charge_e": 1.54, "moment_muB": 0.0}, "top_over_its_two_ends_eV": {"r²SCAN": [2.1, 0.54]}, "top_over_the_lowest_form_eV": {"r²SCAN": 2.26}}, {"hop": 2, "between_forms": ["C", "B"], "atoms_that_move_A": [["Rh", 2.87], ["La", 0.84]], "La_at_the_top": {"height_A": -0.6, "neighbours_A": {"O": [2.27], "Rh": [2.44]}, "next_atom_beyond_those_A": 2.77, "Voronoi_volume_A3": 17.4, "Bader_charge_e": 1.57, "moment_muB": 0.0}, "top_over_its_two_ends_eV": {"r²SCAN": [1.84, 2.43]}, "top_over_the_lowest_form_eV": {"r²SCAN": 2.59}}], "lowest_route_along_[-101]": {"hops_in_a_repeat": 12, "repeat_A": {"[-101]": 4.03, "[1-21]": 2.33}, "highest_hop": 2, "migration_barrier_eV": {"r²SCAN": 2.59, "PBEsol": 2.67, "RPBE": 2.41}}, "lowest_route_along_[1-21]": {"hops_in_a_repeat": 12, "repeat_A": {"[-101]": 4.03, "[1-21]": 2.33}, "highest_hop": 2, "migration_barrier_eV": {"r²SCAN": 2.59, "PBEsol": 2.67, "RPBE": 2.41}}}, {"defect": "La as an interstitial, or on a site beside an interstitial Rh atom", "not_calculated": "The learned potential put this defect's forms, and any routes that it found, over 1 eV above another's."}], "no_result": "These searches give no activation energy along the interface, since its energies there include the clean cell's own gain.", "run_times": ["search for forms and paths on the learned potential PET-MAD, 13 runs (107 to 164 atoms): 2 to 4,292 s each on 8 vCPUs (AMD EPYC, Intel Xeon).", "search for forms and paths on the learned potential PET-MAD, 2 runs (163 to 165 atoms): 2,828 to 11,161 s each on 16 vCPUs (AMD EPYC).", "force constants on the learned potential PET-MAD, from which DFT's optimiser starts, 5 runs (163 to 164 atoms): 47 to 337 s each on 8 vCPUs (AMD EPYC, Intel Xeon).", "r²SCAN relaxations of forms, paths and saddles in the DFT code, 7 runs (163 to 164 atoms): 17 to 165 s each on one H100.", "r²SCAN single point, with a search for lower electronic states, in the DFT code, 11 runs (107 to 164 atoms): 40 to 133 s each on one H100.", "PBEsol stresses of the perfect crystal, for its lattice, in the DFT code (1 atoms): 6 s on 16 vCPUs (AMD EPYC).", "PBEsol single point, with a search for lower electronic states, in the DFT code, 7 runs (107 to 164 atoms): 22 to 35 s each on one H100.", "RPBE stresses of the perfect crystal, for its lattice, in the DFT code (1 atoms): 5 s on 16 vCPUs (AMD EPYC).", "RPBE single point, with a search for lower electronic states, in the DFT code, 7 runs (107 to 164 atoms): 24 to 45 s each on one H100.", "r²SCAN single point, with a search for lower electronic states, in the DFT code, 2 runs (108 to 164 atoms): 37 to 96 s each on one H200.", "PBEsol single point, with a search for lower electronic states, in the DFT code (164 atoms): 34 s on one H200.", "RPBE single point, with a search for lower electronic states, in the DFT code (164 atoms): 40 s on one H200.", "r²SCAN relaxations of forms, paths and saddles in the DFT code, 4 runs (107 to 108 atoms): 496 to 1,015 s each on 8 vCPUs (AMD EPYC 9755)."]}